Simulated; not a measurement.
{"formula": "Rb3P2Cl9", "space_group": "P-3m1", "property": "effective masses", "method": {"name": "r²SCAN+rVV10 without spin–orbit coupling or phonons, as the bare bands' conductivity masses, averaged over each edge's carriers at 300 K", "program": "The DFT code and BoltzTraP2 26.3.1", "known_error": "In our tests against HSE06 with spin–orbit coupling, r²SCAN's mean masses were 8% off for the electrons of 12 semiconductors and 13% off for the holes of nine, which were mostly too light."}, "notes": ["A carrier's mass is the harmonic mean over directions.", "The distance to the next band is the least at one k-point, among the states within 0.1 eV of the edge.", "Coordinates of k are in the reciprocal axes of the conventional cell.", "The remaining notes are on the crystal's structure and ground state.", "The gap of a halide in r²SCAN+rVV10 is typically 25 to 35% too narrow, by our tests."], "structure": {"cell": {"a": 7.062, "c": 8.585}, "sites": [["Rb", "1a", 0, 0, 0], ["Rb", "2d", "1/3", "2/3", 0.3143], ["P", "2d", "1/3", "2/3", 0.8072], ["Cl", "3e", 0.5, 0, 0], ["Cl", "6i", 0.1799, 0.8201, 0.6671]], "relaxed_in": "r²SCAN+rVV10", "starting_structure": "a guess, made by putting other elements into a structure that a learned potential had relaxed, and scaling its cell"}, "values": {"electron_mass_mₑ": 0.54, "electron_masses_by_direction_mₑ": {"in the ab plane": 0.57, "along c": 0.49}, "electron_density_of_states_mass_mₑ": 1.7, "effective_density_of_conduction_states_at_300_K_per_cm3": 5.8e+19, "conduction_bottom_at": "near k = (0, 0.23, 0.37)", "distance_to_the_next_conduction_band_eV": 0.15, "hole_mass_mₑ": 0.83, "hole_masses_by_direction_mₑ": {"in the ab plane": 1.4, "along c": 0.45}, "hole_density_of_states_mass_mₑ": 1.0, "effective_density_of_valence_states_at_300_K_per_cm3": 2.5e+19, "valence_top_at": "Γ", "distance_to_the_next_valence_band_eV": 1.7}, "ground_state": {"method": "r²SCAN+rVV10", "program": "dft", "energy_above_hull_meV_per_atom": 7, "magnetic_order": "none"}, "run_times": {"this_property": ["r²SCAN+rVV10 single point with band energies, 6 runs (14 atoms, 36 k-points): from 4 s (bands at 123 k-points) to 21 s (bands at 320 k-points) on 16 vCPUs, summing to 71 s.", "r²SCAN+rVV10 single point with band energies (14 atoms, 36 k-points, bands at 1 k-point): 10 s on 4 vCPUs (Intel Xeon).", "BoltzTraP2, band interpolation and Boltzmann transport (14 atoms, 4 bands, 505 irreducible k-points): 10 s on 4 vCPUs (AMD EPYC).", "Together these used 20 vCPU-minutes."]}}